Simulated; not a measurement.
{"reaction": "IrCl3 + CH3OH → Ir(CH3O)Cl2 + HCl", "what": "Protolysis in the gas: the CH3O of CH3OH takes the place of Cl on Ir, and that leaves with its H.", "about": "One reaction of two uncharged molecules in the gas. The first is a precursor for atomic layer or chemical vapour deposition, a fragment of one or the product of its earlier exchanges, and the other a co-reactant, etchant, by-product or radical that it may meet. Such reactions run where doses overlap, and are only analogues of those on a surface. The reaction was listed by rule, so the same pair may react faster in another way, and its molecules may never have been made. Each is taken as a monomer, though some, such as BH3 and many of Al's, dimerise. Formulas show which atoms are joined, and no multiple bonds.", "method": {"program": "PySCF 2.15.1, in Gaussian basis sets with density fitting. Elements beyond Kr have scalar-relativistic core potentials, and lighter ones no relativity.", "search": "The learned potential OrbMol-v2 searched each molecule's shapes, conformers and spins. It sought the path from random guesses with the bonds half made, and by drawing the free molecules together, and followed each saddle down on both sides. Isomers of one complex are taken to interconvert freely.", "structures": "The lowest few forms of each molecule and the lowest path's saddles were relaxed in ωB97X-D3(BJ), in def2-TZVP with def2-SVP on C and H. So were that path's intermediates, and the reactants' complex and the deepest one where the potential binds them by over 34 kJ/mol, in one whole spin. That functional also gave the harmonic vibrations (by finite differences), the dipoles, the Mayer bond orders and the Hirshfeld charges, whose free atoms are spherical, spin-restricted Hartree–Fock ones.", "energies": "Single points on those structures in def2-TZVPD, with no counterpoise correction. ωB97M-V is the main method, and each molecule has the spin that is lowest in it. Open shells are unrestricted, and so is a singlet saddle, pair's complex or molecule with a partly filled d shell, where ωB97X-D3(BJ) finds that lower. Those states were tested for stability only in that functional, from which the others start. The d⁰ molecules of Cr, Ru and Os were tested too, unless a doubt says otherwise, but are taken as open shells only where all four functionals prefer that by 8 kJ/mol or more, since exact exchange favours it. Other singlet molecules are restricted and untested. r²SCAN has no exact exchange, and usually puts barriers too low. Spin–orbit coupling is left out, but for the levels of free O, OH and halogen atoms, which are from separate first-order PBE0 runs in our DFT code.", "CCSD(T)": "On restricted Hartree–Fock orbitals with a frozen core, in def2-TZVPP, plus MP2's change on going to def2-QZVPP. It isn't extrapolated to a complete basis. Transition metals' outer s and p shells, and the d shells of Ga to Br and In to I, are correlated in these valence bases with no counterpoise correction, which overbinds their saddles and complexes (by up to 26 kJ/mol, or 39%, in a few tests in MP2).", "thermal_terms": "Ideal gases at 1 bar, of rigid rotors with unscaled harmonic vibrations, each in one conformer. The entropy of modes under about 100 cm⁻¹ is damped by Grimme's formula. All the methods share these terms.", "rates": "Transition-state theory from the free reactants over each saddle, with Eckart's tunnelling. That is in series with their meeting, as hard spheres 5 Å across, and with the products' parting, by detailed balance with such a meeting (or for a single product, with its falling apart at kT/h). They're forward rates, in the limit of high pressure, with any complex in a steady state. An error of 10 kJ/mol changes one eightfold at 300 °C. The shared entropies' error can be tenfold too, and isn't in the spread."}, "known_errors": ["Against measurements on small molecules, ωB97M-V missed three of our five marks. Its reaction enthalpies are off by 7 kJ/mol on average (8%) in 27 cases with no transition metal, which passed, and by 20 (24%) in 14 with one, which missed. Its 16 rates of abstraction are off threefold on average, which passed. Its 12 other rates are off twentyfold, and their changes between like cases by 106%, which missed. The worst are its only two of transition metals: Ti(NMe2)4 with NH3 is ten million times too slow, for no known reason, and Fe(CO)4 with H2, which changes spin, 20,000 times too fast. Its 20 activation energies are off by 7 kJ/mol (42%), which missed. In that order CCSD(T), which lacks that Ti case, is off by 6%, 16%, elevenfold, eightfold and 21%. Four more cases have no calculated rate. Nearly all the rates are of silanes and germanes, and none is of Mo, W, Ru, Rh or Ir, nor of an exchange between centres, a silylation, an addition to an oxo or a transfer of O.", "In 47 random cases with a rate, most of them small, a separate search from other random starts gave one over ten times higher in 1 (2%), by 300,000 times, and over ten times lower in 2.", "DFT refines only the potential's lowest saddle for a stage, unless that fails. "], "molecules": {"IrCl3": {"spin": "triplet", "other_spins_over_it_kJ_mol": {"singlet": {"ωB97M-V": 14.1, "PW6B95-D3(BJ)": 18.3, "PBE0-D3(BJ)": 24.4, "r²SCAN-D4": 32.8}}, "reacting_bonds": ["Ir–Cl 2.18 Å, order 1.14"], "charges_e": ["Ir +0.28"], "dipole_D": 1.08, "symmetry_number": 2}, "CH3OH": {"spin": "singlet", "reacting_bonds": ["H–O 0.96 Å, order 0.98"], "dipole_D": 1.78, "symmetry_number": 1}, "Ir(CH3O)Cl2": {"spin": "singlet", "other_spins_over_it_kJ_mol": {"triplet": {"ωB97M-V": 13.3, "PW6B95-D3(BJ)": 11.3, "PBE0-D3(BJ)": 6.3, "r²SCAN-D4": -3.1}}, "reacting_bonds": ["Ir–O 1.80 Å, order 1.16"], "charges_e": ["Ir +0.27"], "dipole_D": 3.28, "symmetry_number": 1}, "HCl": {"spin": "singlet", "reacting_bonds": ["H–Cl 1.28 Å, order 0.99"], "dipole_D": 1.26, "symmetry_number": 1}}, "reaction_enthalpy_at_298_K_kJ_mol": {"ωB97M-V": 16.7, "PW6B95-D3(BJ)": 23.0, "PBE0-D3(BJ)": 27.1, "r²SCAN-D4": 24.2, "CCSD(T)": 8.2, "range": "18.9 kJ/mol, 95% of their mean size", "signs": "agree"}, "of_which_zero_point_kJ_mol": -9.4, "reaction_entropy_at_298_K_J_mol_K": -25.9, "ωB97M-V_reaction_free_energy_at_1_bar_kJ_mol": {"100 °C": 26.8, "200 °C": 29.9, "300 °C": 33.1, "400 °C": 36.1}, "paths": [{"whole_spin": "singlet", "tries": 192, "path": "The lowest that one search found. A lower one may exist.", "another_search": "Those tries were in two searches, of which the other gave a fall through the same pass as a saddle here, and so only a ceiling on this rate.", "stages": [{"saddle_between": "the reactants' complex and the products' complex, by descents in DFT", "imaginary_mode_cm-1": "674i", "enthalpy_over_the_free_reactants_at_298_K_kJ_mol": {"ωB97M-V": -18.4, "PW6B95-D3(BJ)": -4.7, "PBE0-D3(BJ)": -6.2, "r²SCAN-D4": -6.9, "CCSD(T)": -12.1, "range": "13.7 kJ/mol, 142% of their mean size", "signs": "agree"}, "of_which_zero_point_kJ_mol": -7.0, "entropy_at_298_K_J_mol_K": -178.6, "parting": ["Ir–Cl 2.44 Å, order 0.48", "H–O 1.41 Å, order 0.24"], "forming": ["Ir–O 1.90 Å, order 0.88", "H–Cl 1.43 Å, order 0.70"], "charge_on_the_first_reactants_atoms_e": -0.14, "structure_Å": "Ir 0.00 0.00 0.00; Cl -0.42 1.97 1.37; Cl -2.12 -0.53 -0.08; Cl 0.69 -1.71 -1.27; C 1.15 1.63 -2.13; H 0.17 1.87 -2.57; H 1.84 2.48 -2.27; H 1.55 0.72 -2.60; O 1.02 1.43 -0.72; H 0.44 2.25 0.26"}]}, {"whole_spin": "triplet", "tries": 64, "path": "The lowest found. A lower one may exist.", "stages": [{"no_barrier": "On the potential the free products can fall together into the reactants' complex with no barrier. ωB97X-D3(BJ) single points at 21 places on that approach, from +10 to -163 kJ/mol over those molecules in their lowest spins, show none over 4 kJ/mol, though one between two of them wouldn't show, and that functional and basis tend to bind more than ωB97M-V does."}], "lowest_complexes_found": [{"what": "the reactants' complex", "enthalpy_over_the_free_reactants_at_298_K_kJ_mol": {"ωB97M-V": -132.1, "PW6B95-D3(BJ)": -115.9, "PBE0-D3(BJ)": -118.1, "r²SCAN-D4": -116.8, "range": "16.2 kJ/mol, 13% of their mean size", "signs": "agree"}, "entropy_at_298_K_J_mol_K": -157.3, "parting": ["Ir–Cl 2.26 Å, order 0.90", "H–O 0.97 Å, order 0.92"], "forming": ["Ir–O 2.07 Å, order 0.42", "H–Cl 2.48 Å, order 0.06"], "charge_on_the_first_reactants_atoms_e": -0.28, "spin_on_them": 1.95}]}], "rates": {"whole_spin": "triplet", "no_saddle": "The methods enter only by the reaction's free energy, so their agreement says nothing of the rate's error.", "°C": [100, 200, 300, 400], "log10_rate_constant_cm3_per_molecule_and_s": {"ωB97M-V": [-13.2, -12.7, -12.3, -12.1], "PW6B95-D3(BJ)": [-14.0, -13.4, -12.9, -12.6], "PBE0-D3(BJ)": [-14.6, -13.8, -13.3, -12.9], "r²SCAN-D4": [-14.2, -13.5, -13.0, -12.7], "CCSD(T)": [-12.0, -11.7, -11.6, -11.4], "range": [2.6, 2.1, 1.7, 1.5]}, "ωB97M-V_log10_chance_per_collision": [-3.8, -3.3, -3.0, -2.8], "ωB97M-V_limited_at_300_°C_by": "the products' parting, so this is only a ceiling, and the need to line up can make the real rate far lower"}, "doubts": ["An open 5d shell has strong spin–orbit coupling, which is left out, and can move these energies by tens of kJ/mol.", "Some of these results are doubtful; see the notes after them."], "notes_on_the_results": {"doubts": ["Ir(CH3O)Cl2 is lower as a triplet in r²SCAN-D4 (3 kJ/mol), but every method's values are for the singlet.", "The rate is the triplet path's, which the products in their lowest spins can reach only by a change of spin. That crossing wasn't calculated, and can make it far slower, unless they can first form in that spin at little cost.", "At 100 °C and 1 bar a complex's free energy in ωB97M-V is 73 kJ/mol under both the free reactants' and the products'. So once collisions have cooled it the pair can be held there, and the products may come far more slowly than this rate, which counts only free reactants."]}, "run_times": ["search over shapes, conformers and spins, with the learned potential OrbMol-v2, 4 runs (2 to 8 atoms): 10 to 46 s each on 4 vCPUs (AMD EPYC, Intel Xeon).", "ωB97X-D3(BJ) relaxations and vibrations, and single points in four functionals, in PySCF, 2 runs (4 to 8 atoms): 1,966 to 2,136 s each on 16 vCPUs (AMD EPYC).", "ωB97X-D3(BJ) relaxations and vibrations, and single points in four functionals, in PySCF, 2 runs (2 to 6 atoms): 8 to 31 s each on 4 vCPUs (AMD EPYC).", "search for a reaction's path, with the learned potential OrbMol-v2, 3 runs (10 atoms): 143 to 242 s each on 16 vCPUs (AMD EPYC, Intel Xeon).", "ωB97X-D3(BJ) saddle search and vibrations, and single points in four functionals, in PySCF (10 atoms): 765 s on 8 vCPUs (AMD EPYC).", "CCSD(T) in a triple-zeta basis, and MP2 in that and a quadruple-zeta one, in PySCF (10 atoms): 1,433 s on 16 vCPUs (AMD EPYC).", "ωB97X-D3(BJ) single points along a path, in PySCF, 2 runs (10 atoms): 861 to 1,694 s each on 8 vCPUs (AMD EPYC, Intel Xeon).", "ωB97X-D3(BJ) relaxation of a complex, its vibrations, and single points in four functionals, in PySCF (10 atoms): 1,111 s on 8 vCPUs (AMD EPYC).", "CCSD(T) in a triple-zeta basis, and MP2 in that and a quadruple-zeta one, in PySCF, 2 runs (4 to 8 atoms): 628 to 640 s each on 8 vCPUs (AMD EPYC, Intel Xeon).", "CCSD(T) in a triple-zeta basis, and MP2 in that and a quadruple-zeta one, in PySCF, 2 runs (2 to 6 atoms): 4 to 21 s each on 4 vCPUs (AMD EPYC)."]}